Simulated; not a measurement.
{"material": "R3m InSe(0001) on Fd-3m Ge(111)", "family": "junctions of semiconductors and insulators", "design": {"substrate": "Ge", "film": "InSe R3m", "fit": 1}, "method": "One abrupt interface between two stoichiometric slabs in vacuum, at 0 K, with the film strained to the substrate. Indices are on the axes of each space group's standard setting. Each crystal was relaxed beforehand in r²SCAN+rVV10 in VASP. The learned potential PET-MAD ranked its faces and endings, and with D3 chose the arrangement, and but for magnetic metals and some other magnets set the film's thinning and inner displacements and each slab's far face, which DFT holds as they are. r²SCAN+rVV10 in our DFT code (PAW, 480 eV, dipole correction) relaxed up to 6 Å on each side of the interface, and the same atoms of each slab alone, for up to three pairs of endings. The values are those of the pair with the highest work of separation less the cost of its two cuts, which is the potential's less what the bare slabs gain in DFT. A bare slab of diamond, Si, Ge or SiC is then run again, as a single point, from parallel spins on its atoms that lack a fourth neighbour. If that lowers it by over 0.02 J/m², the joined cell is run from the same start. A cell that spin lowers by over 0.005 J/m², and leaves with a force of over 0.3 eV/Å, is relaxed again with it, and each cell's lowest state counts. That is done for the first pair of endings, and for any other that trails it by less than the first's bare slabs gain plus 0.15 J/m², and their ranking then counts each joined cell's gain too. Band edges are those of the unstrained bulk crystals in HSE06, plus any spin–orbit shift, lined up by the atoms' potentials in each slab's middle, and followed to the interface along any field there. The spin–orbit shifts of Ge and InSe are from r²SCAN in VASP.", "check_against_measurements": {"summary": "The valence offsets were compared with published measurements on 103 pairs, whatever face was measured, and the conduction offsets on 40, many of them derived from measured gaps. They were 0.91 and 0.93 eV off (root mean square). Half of the valence offsets were within 0.38 eV, but 19 missed by over 1 eV, and the worst by 3.9 eV. Sorted afterwards, those with a face that is said to be made neutral by a partly filled plane, or with a warning of a field, did no better than predicting no change, and those with a gap of over 6 eV were about 1.2 eV off. The work and the dipole are unchecked. About a fifth of the library was added after this comparison: most of its magnets, ordered alloys and semimetals, every crystal of over 24 atoms, and those with Pr, Nd or a noble gas.", "properties": {"valence offset": {"bar": "missed, with a mean error in a change of 0.92 eV, against a bar of 0.35 and 1.76 for predicting no change", "least_change_taken_as_resolved": "0.95 eV"}, "conduction offset": {"bar": "missed, with a mean error in a change of 0.70 eV, against a bar of 0.35 and 1.42 for predicting no change", "least_change_taken_as_resolved": "0.95 eV"}}}, "known_limit": "Our DFT code often warns that a k-mesh, which is shifted off Γ, lacks the crystal's symmetry. For 107 bulk crystals with that warning, the HSE06 gaps were within 0.1 eV of VASP's. Its effect on the slabs is untested.", "warnings": ["Nothing tests how far the two crystals would react in time, or whether this interface could be grown. Other faces, endings or oxygen contents can give very different values."], "caution": "Some of these results are doubtful; see the notes after them.", "substrate": {"formula": "Ge", "space_group": "Fd-3m", "lattice_lengths_A": [5.658, 5.658, 5.658], "face": "(111)", "cells_in_the_ending": 1, "outer_planes_before_relaxing": "Ge, Ge at 0.8 Å", "hse06_gap_eV": 0.67, "r2scan_rvv10_gap_without_spin_orbit_coupling_eV": 0.44, "spin_orbit_coupling_included": true, "bare_ionisation_energy_eV": 4.6, "bare_electron_affinity_eV": 3.93}, "film": {"formula": "InSe", "space_group": "R3m", "lattice_lengths_A": [4.022, 4.022, 25.297], "face": "(0001)", "cells_in_the_ending": 1, "outer_planes_before_relaxing": "Se, In at 1.3 Å", "on_the_relaxed_bare_face": "each element's outermost atom lies at a depth of 0.0 Å for Se and 1.3 Å for In", "note": "The lattice lengths are the unstrained crystal's, and the bare levels the strained film's.", "hse06_gap_eV": 1.12, "r2scan_rvv10_gap_without_spin_orbit_coupling_eV": 0.8, "spin_orbit_coupling_included": true, "bare_ionisation_energy_eV": 5.67, "bare_electron_affinity_eV": 4.54}, "fit": "1 cell of InSe(0001) on 1 of Ge(111), with [2-1-10] along [10-1], in 13.9 Å² and 27 atoms; the film is strained by −0.5% and −0.5% in the plane and +0.5% along its normal", "values": {"valence_offset_eV": null, "conduction_offset_eV": null, "work_of_separation_J_per_m2": null, "shortest_distance_across_A": null, "interface_dipole_eV": null, "alignment": null}, "standard_errors": {}, "definitions": {"valence_offset_eV": "The film's valence edge less the substrate's.", "conduction_offset_eV": "The film's conduction edge less the substrate's.", "work_of_separation_J_per_m2": "The energy to part the interface into two relaxed slabs, with the film still strained.", "shortest_distance_across_A": "The shortest distance between an atom of the substrate and one of the film.", "interface_dipole_eV": "How far joining raises the film's levels against the substrate's, from where a common vacuum level puts them."}, "search": ["Ge ends, before relaxing and in one cell of its face, in Ge, Ge at 0.8 Å", "InSe ends, before relaxing and in one cell of its face, in Se, In at 1.3 Å", "the far face of Ge, away from the interface, is capped with hydrogen, which the count of atoms includes"], "other_endings": [], "bonding": null, "structure": {"cell_A": [[4.001, 0.0, 0.0], [-2.0, 3.465, 0.0], [0.0, 0.0, 60.48]], "symbols": "Ge Ge Ge Ge Ge Ge Ge Ge Ge Ge Ge Ge Ge Ge H Se In In Se Se In In Se Se In In Se", "substrate_atoms": 15, "positions_from_the_learned_potential_A": [[2.01, 1.16, 8.35], [0.01, 2.31, 9.13], [0.01, 2.31, 11.58], [0.01, 0.0, 12.4], [0.0, 0.0, 14.85], [2.0, 1.15, 15.66], [2.0, 1.15, 18.11], [0.0, 2.31, 18.93], [0.0, 2.31, 21.38], [0.0, 0.0, 22.2], [4.0, 0.0, 24.65], [2.0, 1.16, 25.49], [1.99, 1.17, 27.95], [-0.01, 2.32, 28.81], [2.01, 1.16, 6.81], [2.01, 1.2, 53.67], [0.01, 2.35, 52.38], [0.01, 2.34, 49.59], [2.01, 1.19, 48.31], [0.01, 2.34, 45.19], [0.01, 0.03, 43.91], [0.01, 0.03, 41.12], [0.01, 2.34, 39.84], [0.01, 0.03, 36.71], [2.01, 1.19, 35.43], [2.02, 1.17, 32.64], [0.02, 0.02, 31.34]], "relaxed_positions_A": [[2.01, 1.16, 8.35], [0.01, 2.31, 9.13], [0.01, 2.31, 11.58], [0.01, 0.0, 12.4], [0.0, 0.0, 14.85], [2.0, 1.15, 15.66], [2.0, 1.15, 18.11], [0.0, 2.31, 18.93], [0.0, 2.31, 21.38], [0.0, 0.0, 22.2], [4.01, -0.01, 24.66], [2.01, 1.15, 25.48], [2.0, 1.16, 27.95], [-0.01, 2.32, 28.73], [2.01, 1.16, 6.81], [1.99, 1.2, 53.61], [-0.01, 2.35, 52.32], [-0.01, 2.34, 49.54], [1.99, 1.19, 48.25], [-0.01, 2.34, 45.13], [-0.01, 0.03, 43.85], [-0.01, 0.03, 41.06], [-0.01, 2.34, 39.78], [-0.01, 0.03, 36.65], [1.99, 1.19, 35.37], [1.98, 1.19, 32.58], [-0.02, 0.04, 31.27]], "largest_force_eV_per_A": 0.01}, "spins_of_the_dangling_bonds": ["from a start with parallel spins, and in our DFT code's spheres, the one atom with a dangling bond on Ge's joining face keeps 0.21 µB when it's bare, and next to none in the joined cell", "spin on the dangling bonds of its joining face lowers Ge's bare slab by 0.11 J/m²", "starting the dangling bonds with spin lowers the joined cell by next to nothing"], "notes_on_the_results": {"warnings": ["Alone, the slab of Ge has states deep in its gap, as a face that isn't fully reconstructed does. Its bare levels, the dipole and the work may therefore be far from a real surface's, and so may the line-up where the crystals hardly bond.", "The dangling bonds' spins were started only in the collinear ways that the method names, on structures that were found without them. r²SCAN often favours magnetism too much, and the real face may have none."], "why_null": "Values of valence_offset_eV, conduction_offset_eV, work_of_separation_J_per_m2, shortest_distance_across_A, interface_dipole_eV, alignment and bonding that aren't known to be sound are left out."}, "run_times": ["structure search with the learned potential PET-MAD and D3 (27 atoms): 74 s on 16 vCPUs (Intel Xeon).", "r²SCAN+rVV10 potentials and edges of a bulk crystal in our DFT code, 2 runs (2 to 4 atoms): 3 to 8 s each on 16 vCPUs (AMD EPYC, Intel Xeon).", "HSE06 band edges of a bulk crystal in our DFT code, 2 runs (2 to 4 atoms): 4 to 13 s each on 16 vCPUs (AMD EPYC).", "r²SCAN+rVV10 relaxation of a slab in our DFT code, 3 runs (12 to 27 atoms): 27 to 152 s each on 16 vCPUs (AMD EPYC).", "r²SCAN+rVV10 single point of a slab in our DFT code, 3 runs (12 to 27 atoms): 8 to 24 s each on 16 vCPUs (AMD EPYC).", "r²SCAN+rVV10 single point of a slab, from further starts of its spins, in our DFT code, 2 runs (15 to 27 atoms): 24 to 62 s each on 16 vCPUs (AMD EPYC, Intel Xeon).", "HSE06 band edges of Ge, at listed points and over the zone, in our DFT code (2 atoms): 8 s on 16 vCPUs (AMD EPYC).", "HSE06 band edges of InSe, at listed points and over the zone, in our DFT code (4 atoms): 20 s on 16 vCPUs (AMD EPYC)."]}